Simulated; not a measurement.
{"series": "On surfaces of HfO₂ that end in a halide, a metal atom takes 1 CO", "what_changes": "the face or the site", "about": "These values are gathered from the members' own records, and the series may have further members that aren't given here. A pair of members is compared in the methods that have both. The methods disagree on it if two put it in opposite orders, each by more than any stated margin, and it's otherwise too close to tell if one is within that margin. Signs are counted likewise. A percentage is null where the mean size is within the margin. Agreement between methods doesn't show that they're right.", "quantities": [{"quantity": "the energy to take up the last ligand, in eV", "methods_and_checks": ["A model of a step in thermal atomic layer etching. Materials and reagents are varied systematically, so this pair needn't be a known or workable etch. Each value is the energy of its equation's right side less the left, so a large positive one is a very unfavourable step. What isn't in square brackets is a gas. Each gas is the one written molecule, though some would condense or form dimers, as those of Al and Ga do strongly. Plane-wave PAW DFT, with no zero-point terms. Learned potentials proposed the structures, r²SCAN+rVV10 converged them, and any other method is a single point on those. RPBE has no dispersion term, so can put a state that dispersion binds, as it does a large adsorbed molecule, far too high. This sort of step hasn't been checked against measurements on surfaces. With two or more ligands on the atom, one search alone can miss a far lower form. "], "members": [{"member": "amorphous HfO₂ with 6.7 F per nm²", "note": "[surface] + CO → [Hf with 1 CO]. It starts from a rebuilt surface, 0.21 eV below the prepared one in r²SCAN+rVV10, in which the Hf atom has 5 F and 1 O as neighbours. An O and an F beside that atom have traded sites. With 1 CO, 1 of the surface's own O has changed site. That state's energy includes this, on which the methods can differ much. By a learned potential, the surface with 1 CO on its Hf atom is metastable by about 0.4 eV. The whole face can rebuild to a lower form. Its own record lists a doubt.", "r²SCAN+rVV10": -0.21, "HSE06-D3(BJ)": -0.05, "rev-vdW-DF2": 0.03, "RPBE": 1.0, "ωB97M-V": -0.17}, {"member": "chlorinated monoclinic HfO₂(-111), with 9.2 Cl per nm²", "note": "[surface] + CO → [Hf with 1 CO]. It starts from a rebuilt surface, 0.76 eV below the prepared one in r²SCAN+rVV10, in which the Hf atom has already come out onto the surface, 3.2 Å from its site, and has 5 Cl and 1 O as neighbours. Some O and Cl have also changed sites. Its own record lists a doubt.", "r²SCAN+rVV10": -0.06, "HSE06-D3(BJ)": -0.03, "rev-vdW-DF2": -0.04, "ωB97M-V": 0.08}, {"member": "fluorinated monoclinic HfO₂(-111), with 18.3 F per nm²", "note": "[surface] + CO → [Hf with 1 CO]. It starts from a rebuilt surface, 1.19 eV below the prepared one in r²SCAN+rVV10, in which the Hf atom has already come out onto the surface, 6.3 Å from its site, and has 6 F as neighbours. An O and an F have also traded sites 8 Å from that atom, which gives 0.2 eV of that gain. With 1 CO, 1 of the surface's own O has changed site. That state's energy includes this, on which the methods can differ much. By a learned potential, the surface with 1 CO on its Hf atom is metastable by about 0.2 eV. The whole face can rebuild to a lower form. Its own record lists a doubt.", "r²SCAN+rVV10": -0.43, "HSE06-D3(BJ)": -0.28, "rev-vdW-DF2": -0.16, "RPBE": 0.73}]}, {"quantity": "the energy for the atom to leave with its ligands, in eV", "methods_and_checks": ["A model of a step in thermal atomic layer etching. Materials and reagents are varied systematically, so this pair needn't be a known or workable etch. Each value is the energy of its equation's right side less the left, so a large positive one is a very unfavourable step. What isn't in square brackets is a gas. Each gas is the one written molecule, though some would condense or form dimers, as those of Al and Ga do strongly. Plane-wave PAW DFT, with no zero-point terms. Learned potentials proposed the structures, r²SCAN+rVV10 converged them, and any other method is a single point on those. RPBE has no dispersion term, so can put a state that dispersion binds, as it does a large adsorbed molecule, far too high. This sort of step hasn't been checked against measurements on surfaces. With two or more ligands on the atom, one search alone can miss a far lower form. "], "members": [{"member": "amorphous HfO₂ with 6.7 F per nm²", "note": "[Hf with 1 CO] → [vacancy] + HfF₄(CO). It starts from a rebuilt surface, 0.21 eV below the prepared one in r²SCAN+rVV10, in which the Hf atom has 5 F and 1 O as neighbours. An O and an F beside that atom have traded sites. With 1 CO, 1 of the surface's own O has changed site. That state's energy includes this, on which the methods can differ much. Around the vacancy, 1 of the surface's own O has changed site. That state's energy includes this, on which the methods can differ much. By a learned potential, the surface with 1 CO on its Hf atom is metastable by about 0.4 eV. The whole face can rebuild to a lower form. Its own record lists a doubt.", "r²SCAN+rVV10": 4.37, "HSE06-D3(BJ)": 4.01, "rev-vdW-DF2": 3.32, "RPBE": 0.86, "ωB97M-V": 4.52}, {"member": "chlorinated monoclinic HfO₂(-111), with 9.2 Cl per nm²", "note": "[Hf with 1 CO] → [vacancy] + HfCl₄(CO). It starts from a rebuilt surface, 0.76 eV below the prepared one in r²SCAN+rVV10, in which the Hf atom has already come out onto the surface, 3.2 Å from its site, and has 5 Cl and 1 O as neighbours. Some O and Cl have also changed sites. Around the vacancy, 1 of the surface's own O has changed site. That state's energy includes this, on which the methods can differ much. Its own record lists a doubt.", "r²SCAN+rVV10": 1.99, "HSE06-D3(BJ)": 2.26, "rev-vdW-DF2": 1.61, "ωB97M-V": 2.2}, {"member": "fluorinated monoclinic HfO₂(-111), with 18.3 F per nm²", "note": "[Hf with 1 CO] → [vacancy] + HfF₄(CO). It starts from a rebuilt surface, 1.19 eV below the prepared one in r²SCAN+rVV10, in which the Hf atom has already come out onto the surface, 6.3 Å from its site, and has 6 F as neighbours. An O and an F have also traded sites 8 Å from that atom, which gives 0.2 eV of that gain. With 1 CO, 1 of the surface's own O has changed site. That state's energy includes this, on which the methods can differ much. By a learned potential, the surface with 1 CO on its Hf atom is metastable by about 0.2 eV. The whole face can rebuild to a lower form. Its own record lists a doubt.", "r²SCAN+rVV10": 2.84, "HSE06-D3(BJ)": 2.56, "rev-vdW-DF2": 2.07, "RPBE": 0.18, "ωB97M-V": 2.89}]}, {"quantity": "the energy of the whole removal from this site, in eV", "methods_and_checks": ["A model of a step in thermal atomic layer etching. Materials and reagents are varied systematically, so this pair needn't be a known or workable etch. Each value is the energy of its equation's right side less the left, so a large positive one is a very unfavourable step. What isn't in square brackets is a gas. Each gas is the one written molecule, though some would condense or form dimers, as those of Al and Ga do strongly. Plane-wave PAW DFT, with no zero-point terms. Learned potentials proposed the structures, r²SCAN+rVV10 converged them, and any other method is a single point on those. RPBE has no dispersion term, so can put a state that dispersion binds, as it does a large adsorbed molecule, far too high. This sort of step hasn't been checked against measurements on surfaces. With two or more ligands on the atom, one search alone can miss a far lower form. "], "members": [{"member": "amorphous HfO₂ with 6.7 F per nm²", "note": "[surface] + CO → [vacancy] + HfF₄(CO). It starts from a rebuilt surface, 0.21 eV below the prepared one in r²SCAN+rVV10, in which the Hf atom has 5 F and 1 O as neighbours. An O and an F beside that atom have traded sites. Around the vacancy, 1 of the surface's own O has changed site. That state's energy includes this, on which the methods can differ much. The whole face can rebuild to a lower form. Its own record lists a doubt.", "r²SCAN+rVV10": 4.16, "HSE06-D3(BJ)": 3.96, "rev-vdW-DF2": 3.35, "RPBE": 1.86, "ωB97M-V": 4.35}, {"member": "chlorinated monoclinic HfO₂(-111), with 9.2 Cl per nm²", "note": "[surface] + CO → [vacancy] + HfCl₄(CO). It starts from a rebuilt surface, 0.76 eV below the prepared one in r²SCAN+rVV10, in which the Hf atom has already come out onto the surface, 3.2 Å from its site, and has 5 Cl and 1 O as neighbours. Some O and Cl have also changed sites. Around the vacancy, 1 of the surface's own O has changed site. That state's energy includes this, on which the methods can differ much. Its own record lists a doubt.", "r²SCAN+rVV10": 1.94, "HSE06-D3(BJ)": 2.23, "rev-vdW-DF2": 1.57, "RPBE": -0.03, "ωB97M-V": 2.28}, {"member": "fluorinated monoclinic HfO₂(-111), with 18.3 F per nm²", "note": "[surface] + CO → [vacancy] + HfF₄(CO). It starts from a rebuilt surface, 1.19 eV below the prepared one in r²SCAN+rVV10, in which the Hf atom has already come out onto the surface, 6.3 Å from its site, and has 6 F as neighbours. An O and an F have also traded sites 8 Å from that atom, which gives 0.2 eV of that gain. The whole face can rebuild to a lower form. Its own record lists a doubt.", "r²SCAN+rVV10": 2.41, "HSE06-D3(BJ)": 2.28, "rev-vdW-DF2": 1.9, "RPBE": 0.91, "ωB97M-V": 2.55}], "agreement": {"margin": 0.03, "all methods but RPBE": {"on_each_member's_sign": {"agree": 3, "disagree": 0}, "on_each_pair's_order": {"agree": 3, "disagree": 0}}, "all methods": {"on_each_member's_sign": {"agree": 2, "disagree": 0, "too_close_to_tell": 1}, "on_each_pair's_order": {"agree": 3, "disagree": 0}}, "HSE06-D3(BJ) against r²SCAN+rVV10": {"on_each_member's_sign": {"agree": 3, "disagree": 0}, "on_each_pair's_order": {"agree": 3, "disagree": 0}, "mean_difference": -0.0133, "mean_absolute_difference_as_percent_of_the_mean_size": 7.3, "mean_absolute_difference_in_changes_between_members_as_percent_of_their_mean_size": 22.1}, "rev-vdW-DF2 against r²SCAN+rVV10": {"on_each_member's_sign": {"agree": 3, "disagree": 0}, "on_each_pair's_order": {"agree": 3, "disagree": 0}, "mean_difference": -0.563, "mean_absolute_difference_as_percent_of_the_mean_size": 19.9, "mean_absolute_difference_in_changes_between_members_as_percent_of_their_mean_size": 19.8}, "ωB97M-V against r²SCAN+rVV10": {"on_each_member's_sign": {"agree": 3, "disagree": 0}, "on_each_pair's_order": {"agree": 3, "disagree": 0}, "mean_difference": 0.223, "mean_absolute_difference_as_percent_of_the_mean_size": 7.9, "mean_absolute_difference_in_changes_between_members_as_percent_of_their_mean_size": 9.0}, "RPBE against r²SCAN+rVV10": {"on_each_member's_sign": {"agree": 2, "disagree": 0, "too_close_to_tell": 1}, "on_each_pair's_order": {"agree": 3, "disagree": 0}, "mean_difference": -1.92, "mean_absolute_difference_as_percent_of_the_mean_size": 67.8, "mean_absolute_difference_in_changes_between_members_as_percent_of_their_mean_size": 36.0}}}]}